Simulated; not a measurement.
{"subject": "A substitution in water: the Si–O bond of Si–OH at a bridgehead of the cage Si(OSiH₂O)₃SiH, attacked in water by H₃O⁺ (hydrolysis), with 3 further water molecules", "context": "The cluster is a free molecule that stands for one site of SiO₂, with no lattice to hold it. The etchant is met in acid baths. Clusters and etchants are crossed systematically, so this needn't be a workable etch, and one step's rate isn't a film's etch rate.", "cluster_smiles": "O1[SiH2]O[Si:1]2([OH:2])O[SiH2]O[SiH]1O[SiH2]O2", "etchant_smiles": "[OH3+:3]", "numbered_atoms": "1 is the centre, 2 leaves it, and 3 or an atom like it attacks. Protons on N, O, S and halogens are free to move, so the names are of the starting forms.", "total_charge": 1, "method": {"search": "A learned potential (OrbMol-v2), with a correction for the solvent that we fitted to DFT, searched at random for the complexes, intermediates and saddles, with protons passing directly or by way of the other molecules. It kept only paths on which the named etchant breaks the named bond, though a water may bind the centre too, and which leave the cluster's other bonds whole. So an attack by another of the molecules, on another bond or on a capping group may be faster. Most of that search ran on a quicker network that we taught to copy the potential, which then refined the lowest. All structures are closed shells, so no path by way of radicals, or of the solid's own electrons and holes, was searched.", "structures_and_vibrations": "B3LYP-D4 in PySCF, in a C-PCM continuum of water with SMD's radii (but at least 2 Å for metals), then converged the lowest candidates, followed each saddle downhill to both its ends by relaxations in short steps, and gave the vibrations, by differences of its forces. Its basis is def2-SVP on H to F, and def2-TZVP on heavier atoms without the main groups' f functions, with diffuse functions on N, chalcogens and halogens. Every structure, vibration and energy here is from DFT or beyond. ", "energies": "Final energies are single points by PySCF, in the def2-TZVPD basis with density fitting, in SMD's continuum of water at 25 °C, with SMD18's radii for Br and I and at least 2 Å for each metal. Elements past Kr have def2's scalar-relativistic core potentials, and there is no other relativity, no spin–orbit coupling and no counterpoise correction. The second continuum is C-PCM, with 1.2 times the van der Waals radii (1.32 Å for H, and at least 2.4 Å for metals) and no surface tensions. The values in a vacuum are on the same structures. There most ions with two or more negative charges don't bind their last electrons, which only the basis holds in.", "charges_and_bond_orders": "Charges, Wiberg's bond orders (both in intrinsic atomic orbitals) and frontier levels are ωB97M-V's in SMD. Atoms are numbered by their lines in that point's own structure, and angles are in degrees.", "free_energies": "A free energy adds to each method's energy the zero-point and thermal terms of a rigid rotor and harmonic oscillator, with Grimme's free-rotor entropy for soft modes, at 1 mol/L. Each state is the lowest arrangement that was found for it, with no symmetry number or entropy of conformers, so values are for one bond. Changes of conformer and of hydrogen bonds, the moves of protons away from an intermediate's centre or within the reactants' and products' complexes, and a metal's uptake of water are all taken to be fast.", "barriers_and_rates": "The barrier is the largest rise in free energy along the path, from the separate reactants, their complex, or any intermediate that is reached before that rise's top. B3LYP-D4, with estimated thermal terms, judges which minima off the path are so reached. But where such a minimum seemed deep enough to raise the barrier, and its way in lay within about 30 kJ/mol of that top, ωB97M-V at 25 °C settles it for all methods. Every method's barrier is along the path that is lowest by ωB97M-V, which needn't be its own lowest. Rates are Eyring's, with no tunnelling or recrossing. The continuum is that of pure water at 25 °C at every temperature, which is a rough stand-in for a hot or concentrated bath, and its own entropy is counted in the energy. Bringing molecules together costs a gas's entropy here, so a barrier from the separate reactants probably grows too fast with temperature, by roughly 15 kJ/mol in 100 K, and these rates give no reliable activation energy."}, "known_errors": "These calculations missed their check against measurements, in every method. On 31 measured rates of molecules in water, ωB97M-V's barriers are 13 kJ/mol (17%) off on average, which is over a hundredfold in rate. It orders 49 of 53 clearly different pairs of molecules' rates rightly, but its differences are about as far off as the measured ones are large. Against 19 etch rates of Si, Ge and their compounds, each taken as one site's barrier, it's 27 kJ/mol (30%) off, and orders only 16 of 21 clear pairs rightly, so it doesn't predict selectivities. Its 22 activation energies are 30 kJ/mol (51%) too low on average. No molecule tested an oxidation, fluoride's attack on Si, or any bond of Si or Ge but Si–O, and nothing tested HfO₂, ZrO₂, a low-k film or any III–V compound but AlN. For Si–O bonds, ωB97M-V's barriers are 13 kJ/mol (19%) too high on average for four methylsiloxanes with H₃O⁺ and OH⁻, but 30 (30%) too low against six etch rates of silica. H₃O⁺ has to stay beside the bond, and one of its own few waters attacks, so its barrier is probably higher than in a bath. Water's own path also runs in such a bath, so a barrier above water's doesn't mean that this etchant slows the step. In our own tests, three new searches in place of the one, with an earlier and less thorough way of following them up, moved 102 barriers by 4 kJ/mol (6%) on average, 13 of them by over 10, and by at most 26. Converging and vibrating the structures again in a triple-zeta basis on every atom moved 21 smaller cases' barriers by 1.2 kJ/mol (1.4%) on average, and by at most 4. The forces leave out the grid's response. Adding it, on a finer grid, moved 34 structures' free energies by 0.3 kJ/mol on average (0.4% of a typical barrier), and by at most 3.", "separate_reactants": {"about": "The zero of every level is the cluster alone at 1 mol/L, and the etchant together with its waters at 1 mol/L, each in the continuum.", "cluster": {"centre": "Si2", "centre's_charge": 1.95, "centre's_neighbours": [{"atoms": "Si2–O1", "group": "OH, which leaves", "length_ang": 1.62, "bond_order": 0.79, "charge": -0.9, "hydrogen_bonds_accepted": 0}, {"atoms": "Si2–O3", "group": "O(Si)", "length_ang": 1.624, "bond_order": 0.72, "charge": -1.01, "hydrogen_bonds_accepted": 0, "angle_from_the_leaving_atom": 107}, {"atoms": "Si2–O9", "group": "O(Si)", "length_ang": 1.628, "bond_order": 0.71, "charge": -1.02, "hydrogen_bonds_accepted": 0, "angle_from_the_leaving_atom": 112}, {"atoms": "Si2–O12", "group": "O(Si)", "length_ang": 1.628, "bond_order": 0.71, "charge": -1.02, "hydrogen_bonds_accepted": 0, "angle_from_the_leaving_atom": 111}], "highest_filled_eV": -10.723, "lowest_empty_eV": 0.723, "imaginary_modes_counted_as_real_per_cm": ["5i"]}, "etchant_with_its_waters": {"molecules": "H₃O⁺ + 3 H₂O", "highest_filled_eV": -12.24, "imaginary_modes_counted_as_real_per_cm": ["30i"]}}, "mechanism": "associative: the centre takes a new group, and the bond breaks afterwards", "lowest_path_found": [{"point": "the reactants' complex", "molecules": "Si₅H₈O₇ + H₃O⁺ + 3 H₂O", "energy_without_thermal_terms_by_ωB97M-V_kJ_per_mol": -37.0, "centre": "Si4", "centre's_charge": 1.94, "centre's_neighbours": [{"atoms": "Si4–O5", "group": "OH, which leaves", "length_ang": 1.606, "bond_order": 0.83, "charge": -0.91, "hydrogen_bonds_accepted": 0}, {"atoms": "Si4–O3", "group": "O(Si)", "length_ang": 1.626, "bond_order": 0.72, "charge": -1.01, "hydrogen_bonds_accepted": 0, "angle_from_the_leaving_atom": 108}, {"atoms": "Si4–O6", "group": "O(Si)", "length_ang": 1.626, "bond_order": 0.72, "charge": -1.01, "hydrogen_bonds_accepted": 0, "angle_from_the_leaving_atom": 113}, {"atoms": "Si4–O12", "group": "O(Si)", "length_ang": 1.651, "bond_order": 0.67, "charge": -1.01, "hydrogen_bonds_accepted": 1, "angle_from_the_leaving_atom": 112}], "imaginary_modes_counted_as_real_per_cm": ["10i"]}, {"point": "saddle 1", "what": "Between the two ends of its descents, Si4–O13 forms and H19 moves from O16 to O5.", "unstable_mode_per_cm": "432i", "that_mode_mostly_changes": ["O16–H19", "O5–H19"], "free_energy_at_25_C_kJ_per_mol": {"ωB97M-V": 79.1, "PBE0-D3(BJ)": 79.8, "r²SCAN-D4": 74.0, "LC-ωPBE-D3(BJ)": 79.3, "ωB97M-V in C-PCM": 84.3}, "energy_without_thermal_terms_by_ωB97M-V_kJ_per_mol": 11.5, "note": "By ωB97M-V, with the thermal terms, it lies under a neighbouring minimum, and so is no barrier from that side.", "centre": "Si4", "centre's_charge": 1.89, "centre's_neighbours": [{"atoms": "Si4–O5", "group": "OH₂, which leaves", "length_ang": 1.683, "bond_order": 0.65, "charge": -0.76, "hydrogen_bonds_accepted": 0}, {"atoms": "Si4–O3", "group": "O(Si)", "length_ang": 1.646, "bond_order": 0.7, "charge": -1.01, "hydrogen_bonds_accepted": 0, "angle_from_the_leaving_atom": 120}, {"atoms": "Si4–O6", "group": "O(Si)", "length_ang": 1.695, "bond_order": 0.62, "charge": -1.02, "hydrogen_bonds_accepted": 0, "angle_from_the_leaving_atom": 93}, {"atoms": "Si4–O12", "group": "O(Si)", "length_ang": 1.646, "bond_order": 0.69, "charge": -1.01, "hydrogen_bonds_accepted": 0, "angle_from_the_leaving_atom": 118}, {"atoms": "Si4–O13", "group": "OH₂", "length_ang": 2.015, "bond_order": 0.33, "charge": -0.69, "hydrogen_bonds_accepted": 0, "angle_from_the_leaving_atom": 85}], "other_changing_bonds": [{"atoms": "O5–H19", "length_ang": 1.17, "bond_order": 0.44}, {"atoms": "O16–H19", "length_ang": 1.245, "bond_order": 0.38}], "other_imaginary_modes_counted_as_real_per_cm": ["20i"]}, {"point": "intermediate 1", "what": "an adduct", "molecules": "Si₅H₁₁O₈⁺ + 3 H₂O", "free_energy_at_25_C_kJ_per_mol": {"ωB97M-V": 83.5, "PBE0-D3(BJ)": 85.1, "r²SCAN-D4": 80.0, "LC-ωPBE-D3(BJ)": 83.9, "ωB97M-V in C-PCM": 87.4}, "energy_without_thermal_terms_by_ωB97M-V_kJ_per_mol": 9.6, "centre": "Si4", "centre's_charge": 1.9, "centre's_neighbours": [{"atoms": "Si4–O5", "group": "OH₂, which leaves", "length_ang": 1.966, "bond_order": 0.36, "charge": -0.69, "hydrogen_bonds_accepted": 0}, {"atoms": "Si4–O3", "group": "O(Si)", "length_ang": 1.646, "bond_order": 0.7, "charge": -1.01, "hydrogen_bonds_accepted": 0, "angle_from_the_leaving_atom": 84}, {"atoms": "Si4–O6", "group": "O(Si)", "length_ang": 1.645, "bond_order": 0.69, "charge": -1.01, "hydrogen_bonds_accepted": 0, "angle_from_the_leaving_atom": 85}, {"atoms": "Si4–O12", "group": "O(Si)", "length_ang": 1.694, "bond_order": 0.62, "charge": -1.02, "hydrogen_bonds_accepted": 0, "angle_from_the_leaving_atom": 176}, {"atoms": "Si4–O16", "group": "OH₂", "length_ang": 1.701, "bond_order": 0.62, "charge": -0.72, "hydrogen_bonds_accepted": 0, "angle_from_the_leaving_atom": 85}]}, {"point": "saddle 2", "what": "Between the two ends of its descents, Si4–O5 breaks and H25 moves from O14 to O16.", "unstable_mode_per_cm": "443i", "that_mode_mostly_changes": ["O16–H25", "O14–H25"], "free_energy_at_25_C_kJ_per_mol": {"ωB97M-V": 81.0, "PBE0-D3(BJ)": 81.8, "r²SCAN-D4": 75.7, "LC-ωPBE-D3(BJ)": 81.4, "ωB97M-V in C-PCM": 86.1}, "energy_without_thermal_terms_by_ωB97M-V_kJ_per_mol": 11.8, "note": "By ωB97M-V, with the thermal terms, it lies under a neighbouring minimum, and so is no barrier from that side.", "centre": "Si4", "centre's_charge": 1.89, "centre's_neighbours": [{"atoms": "Si4–O5", "group": "OH₂, which leaves", "length_ang": 2.018, "bond_order": 0.33, "charge": -0.69, "hydrogen_bonds_accepted": 0}, {"atoms": "Si4–O3", "group": "O(Si)", "length_ang": 1.645, "bond_order": 0.7, "charge": -1.01, "hydrogen_bonds_accepted": 0, "angle_from_the_leaving_atom": 83}, {"atoms": "Si4–O6", "group": "O(Si)", "length_ang": 1.694, "bond_order": 0.62, "charge": -1.02, "hydrogen_bonds_accepted": 0, "angle_from_the_leaving_atom": 177}, {"atoms": "Si4–O12", "group": "O(Si)", "length_ang": 1.646, "bond_order": 0.69, "charge": -1.01, "hydrogen_bonds_accepted": 0, "angle_from_the_leaving_atom": 85}, {"atoms": "Si4–O14", "group": "OH₂", "length_ang": 1.685, "bond_order": 0.65, "charge": -0.76, "hydrogen_bonds_accepted": 0, "angle_from_the_leaving_atom": 84}], "other_changing_bonds": [{"atoms": "O14–H25", "length_ang": 1.171, "bond_order": 0.44}, {"atoms": "O16–H25", "length_ang": 1.245, "bond_order": 0.38}]}, {"point": "the products' complex", "molecules": "Si₅H₈O₇ + H₃O⁺ + 3 H₂O", "centre": "Si4", "centre's_charge": 1.93, "centre's_neighbours": [{"atoms": "Si4–O5", "group": "OH₃, which leaves", "length_ang": 4.113, "bond_order": 0, "charge": -0.6, "hydrogen_bonds_accepted": 0}, {"atoms": "Si4–O3", "group": "O(Si)", "length_ang": 1.621, "bond_order": 0.73, "charge": -1.01, "hydrogen_bonds_accepted": 0}, {"atoms": "Si4–O6", "group": "O(Si)", "length_ang": 1.645, "bond_order": 0.69, "charge": -1.01, "hydrogen_bonds_accepted": 1}, {"atoms": "Si4–O12", "group": "O(Si)", "length_ang": 1.642, "bond_order": 0.69, "charge": -1.01, "hydrogen_bonds_accepted": 1}, {"atoms": "Si4–O13", "group": "OH", "length_ang": 1.603, "bond_order": 0.83, "charge": -0.91, "hydrogen_bonds_accepted": 0}]}], "barrier": {"range_over_the_methods_kJ_per_mol": 7.4, "that_range_as_percent_of_ωB97M-V's_barrier": 9, "by_ωB97M-V_it_runs": "from the separate reactants to intermediate 1", "its_parts_by_ωB97M-V_kJ_per_mol": {"energy_in_a_vacuum": 11.7, "the_continuum": -2.1, "zero_point_energy": 12.0, "thermal_enthalpy": -3.3, "minus_T_times_entropy": 65.2}, "the_same_rise_by_the_structures'_B3LYP-D4_kJ_per_mol": 90.5}, "rates": [{"celsius": 25, "barrier_by_ωB97M-V_kJ_per_mol": 83.5, "log10_of_the_rate_per_second_with_1_mol_per_L_of_etchant": {"ωB97M-V": -1.8, "PBE0-D3(BJ)": -2.1, "r²SCAN-D4": -1.2, "LC-ωPBE-D3(BJ)": -1.9, "ωB97M-V in C-PCM": -2.5}, "log10_of_the_dilute_rate_constant_from_the_separate_reactants_by_ωB97M-V_L_per_mol_s": -1.8}, {"celsius": 80, "barrier_by_ωB97M-V_kJ_per_mol": 95.2, "log10_of_the_rate_per_second_with_1_mol_per_L_of_etchant": {"ωB97M-V": -1.2, "PBE0-D3(BJ)": -1.4, "r²SCAN-D4": -0.7, "LC-ωPBE-D3(BJ)": -1.3, "ωB97M-V in C-PCM": -1.8}}, {"celsius": 160, "barrier_by_ωB97M-V_kJ_per_mol": 111.8, "log10_of_the_rate_per_second_with_1_mol_per_L_of_etchant": {"ωB97M-V": -0.5, "PBE0-D3(BJ)": -0.7, "r²SCAN-D4": -0.1, "LC-ωPBE-D3(BJ)": -0.6, "ωB97M-V in C-PCM": -1.0}}], "other_saddles_or_held_points": {"about": "These are the structures' own B3LYP-D4 energies, with no thermal terms, above the reactants' complex. None is on the paths above.", "list": [{"between": ["the products' complex", "an adduct"], "is_a_saddle": true, "energy_kJ_per_mol": 58.7, "changing_bonds_ang": ["Si–O 2.33"]}, {"between": ["the reactants' complex", "an adduct"], "is_a_saddle": true, "energy_kJ_per_mol": 59.2, "changing_bonds_ang": ["Si–O 2.31"]}, {"between": ["an adduct", "an adduct"], "is_a_saddle": true, "energy_kJ_per_mol": 82.8, "changing_bonds_ang": ["Si–O 1.80", "O–H 1.36", "O–H 1.09", "O–H 1.44", "O–H 1.06"]}, {"between": ["intermediate 1", "an adduct"], "is_a_saddle": true, "energy_kJ_per_mol": 98.6, "changing_bonds_ang": ["O–H 1.90", "O–H 1.90"]}]}, "starts_in_the_search": 8474, "series": ["Si–OH on a siloxane cage, in which what changes is the cage", "Si–OH at a bridgehead of the cage Si(OSiH₂O)₃SiH with each etchant"], "structures_ang": {"the separate cluster": ["O 3.121 0.729 -0.788", "Si 1.586 0.390 -0.397", "O 1.394 -1.207 -0.616", "Si 0.344 -2.466 -0.473", "O -1.126 -1.880 -0.032", "Si -1.972 -0.577 0.472", "O -1.978 0.540 -0.719", "Si -1.043 1.428 -1.739", "O 0.536 1.197 -1.345", "O -1.230 0.056 1.782", "Si 0.129 0.795 2.339", "O 1.268 0.768 1.154", "H 3.446 1.640 -0.723", "H 0.219 -3.132 -1.781", "H 0.834 -3.377 0.578", "H -3.339 -0.963 0.806", "H -1.264 0.962 -3.120", "H -1.373 2.854 -1.568", "H -0.185 2.198 2.667", "H 0.635 0.046 3.503"], "the reactants' complex": ["O -3.423 -0.360 -1.874", "Si -3.815 0.436 -0.489", "O -2.606 0.197 0.601", "Si -1.000 0.079 0.824", "O -0.671 0.613 2.302", "O -0.217 0.907 -0.337", "Si 0.216 0.809 -1.925", "O -0.908 -0.122 -2.697", "Si -2.170 -1.143 -2.576", "O -1.747 -2.403 -1.621", "Si -1.309 -2.823 -0.096", "O -0.594 -1.509 0.622", "O 1.811 1.069 3.276", "O 2.270 -1.685 0.338", "O 2.422 2.450 -0.619", "O 3.110 0.616 1.050", "H -3.938 1.876 -0.783", "H -5.053 -0.136 0.065", "H 2.766 -0.301 0.724", "H 1.516 0.135 -2.068", "H 0.171 2.152 -2.520", "H -2.562 -1.629 -3.896", "H -2.511 -3.205 0.667", "H -0.299 -3.891 -0.158", "H 1.908 1.968 3.631", "H 0.247 0.758 2.641", "H 2.063 0.474 4.002", "H 1.302 -1.706 0.478", "H 2.390 -1.824 -0.615", "H 2.836 1.342 0.382", "H 1.967 3.188 -0.181", "H 3.179 2.853 -1.074", "H 2.649 0.814 1.927"], "saddle 1": ["O 3.194 -1.475 -0.900", "Si 1.984 -2.542 -0.578", "O 0.775 -1.776 0.226", "Si -0.058 -0.370 0.026", "O -1.737 -0.394 -0.085", "O 0.149 -0.240 -1.651", "Si 0.941 0.693 -2.723", "O 2.564 0.626 -2.408", "Si 3.557 0.083 -1.229", "O 3.323 0.980 0.119", "Si 2.102 1.607 1.030", "O 0.679 1.040 0.450", "O -0.375 -0.567 2.005", "O -1.884 1.286 3.253", "O -2.889 -0.160 -2.379", "O -3.453 -0.103 1.589", "H 1.489 -3.102 -1.851", "H 2.517 -3.589 0.311", "H -2.562 -0.268 0.736", "H 0.522 2.107 -2.625", "H 0.713 0.156 -4.078", "H 4.951 0.189 -1.652", "H 2.310 1.180 2.427", "H 2.091 3.074 0.894", "H -0.733 -1.418 2.309", "H -1.965 1.231 4.219", "H -0.861 0.147 2.498", "H -2.157 -0.321 -1.013", "H -1.714 2.222 3.055", "H -3.789 -0.523 -2.366", "H -2.431 -0.648 -3.084", "H -3.054 0.495 2.278", "H -4.199 0.379 1.195"], "intermediate 1": ["O -2.913 1.089 -1.850", "Si -1.507 1.850 -2.236", "O -0.406 1.607 -1.042", "Si 0.123 0.297 -0.197", "O 0.663 1.636 1.139", "O -0.826 -0.316 0.999", "Si -2.286 -0.091 1.707", "O -3.427 0.003 0.523", "Si -3.588 -0.192 -1.093", "O -2.807 -1.555 -1.544", "Si -1.249 -2.106 -1.624", "O -0.231 -0.861 -1.381", "O 1.798 0.806 3.389", "O 2.629 -2.005 -1.683", "O 3.591 0.543 1.329", "O 1.770 -0.128 -0.215", "H -1.009 1.317 -3.519", "H -1.772 3.298 -2.308", "H 1.192 2.390 0.831", "H -2.311 1.173 2.468", "H -2.557 -1.260 2.562", "H -5.005 -0.281 -1.438", "H -1.021 -2.648 -2.977", "H -1.087 -3.150 -0.589", "H 1.419 0.002 3.779", "H 1.034 1.343 2.021", "H 1.874 1.441 4.120", "H 2.265 -1.967 -2.583", "H 3.592 -1.954 -1.796", "H 4.252 -0.166 1.392", "H 3.153 0.589 2.212", "H 2.099 -0.890 -0.838", "H 2.549 0.187 0.443"], "saddle 2": ["O -2.077 -0.897 2.516", "Si -0.439 -1.038 2.558", "O 0.229 -0.081 1.404", "Si -0.045 0.184 -0.197", "O 0.902 1.924 0.188", "O -0.770 -1.307 -0.546", "Si -2.219 -1.922 -0.950", "O -3.305 -1.579 0.252", "Si -3.378 -0.615 1.570", "O -3.351 0.948 1.088", "Si -2.570 1.957 0.047", "O -1.311 1.147 -0.619", "O 3.415 1.727 1.132", "O 1.194 -0.049 -1.313", "O 1.131 -2.097 -2.870", "O 3.399 0.932 -1.428", "H 0.032 -0.552 3.867", "H -0.075 -2.451 2.334", "H 1.797 1.884 0.621", "H -2.102 -3.389 -1.058", "H -2.731 -1.328 -2.203", "H -4.603 -0.878 2.321", "H -3.485 2.342 -1.042", "H -2.097 3.125 0.815", "H 2.257 0.440 -1.376", "H 3.867 2.533 1.432", "H 3.578 1.061 1.821", "H 1.156 -0.883 -1.902", "H 0.976 2.549 -0.551", "H 1.000 -2.931 -2.389", "H 1.967 -2.212 -3.351", "H 4.043 0.244 -1.670", "H 3.614 1.215 -0.499"], "the products' complex": ["O 2.365 1.993 2.458", "Si 1.921 0.611 3.234", "O 0.689 -0.070 2.384", "Si -0.010 -0.380 0.954", "O -1.628 -1.875 -2.520", "O -0.907 0.927 0.516", "Si -1.068 2.503 1.014", "O 0.429 3.177 1.073", "Si 2.024 2.821 1.090", "O 2.353 1.865 -0.190", "Si 2.261 0.425 -0.965", "O 1.160 -0.541 -0.185", "O -0.886 -1.716 1.090", "O -3.073 -2.326 -0.380", "O 0.671 -2.808 -1.888", "O -1.497 0.670 -2.333", "H 1.427 0.943 4.581", "H 3.071 -0.312 3.261", "H -2.244 -2.106 -1.755", "H -1.881 3.198 0.004", "H -1.663 2.534 2.362", "H 2.812 4.047 1.031", "H 3.568 -0.253 -0.915", "H 1.792 0.656 -2.343", "H -1.693 -1.907 0.549", "H -1.534 -0.848 -2.495", "H -0.709 -2.279 -2.289", "H -3.834 -1.732 -0.274", "H -3.416 -3.223 -0.231", "H 0.628 -3.694 -1.492", "H 0.949 -2.212 -1.165", "H -1.335 0.843 -1.384", "H -0.743 1.068 -2.798"]}, "run_times": ["search by a learned potential (OrbMol-v2) plus a model of solvation (33 atoms): 1,057 s on 32 vCPUs (AMD EPYC).", "convergence of saddles, with the descents to their ends, by B3LYP-D4 in C-PCM water, in PySCF, 6 runs (33 atoms): 1,340 to 5,348 s each on 16 vCPUs (AMD EPYC, Intel Xeon).", "relaxation of the lowest candidates by B3LYP-D4 in C-PCM water, in PySCF, 3 runs (33 atoms): 769 to 1,043 s each on 16 vCPUs (AMD EPYC, Intel Xeon).", "vibrations by B3LYP-D4 in C-PCM water, in PySCF, 5 runs (33 atoms): 1,289 to 2,111 s each on 32 vCPUs (AMD EPYC).", "def2-TZVPD single points in PySCF, in four functionals in SMD water, and in ωB97M-V also in C-PCM and a vacuum, 6 runs (33 atoms): 1,109 to 1,625 s each on 8 vCPUs (AMD EPYC, Intel Xeon).", "search by a learned potential (OrbMol-v2) plus a model of solvation, 2 runs (13 to 20 atoms): 231 to 310 s each on 16 vCPUs (AMD EPYC).", "relaxation of the lowest candidates by B3LYP-D4 in C-PCM water, in PySCF (20 atoms): 63 s on 8 vCPUs (Intel Xeon).", "vibrations by B3LYP-D4 in C-PCM water, in PySCF (20 atoms): 506 s on 16 vCPUs (AMD EPYC).", "relaxation of the lowest candidates by B3LYP-D4 in C-PCM water, in PySCF, 2 runs (3 to 13 atoms): 17 to 107 s each on 4 vCPUs (AMD EPYC).", "vibrations by B3LYP-D4 in C-PCM water, in PySCF, 2 runs (3 to 13 atoms): 7 to 149 s each on 4 vCPUs (AMD EPYC, Intel Xeon).", "search by a learned potential (OrbMol-v2) plus a model of solvation (3 atoms): 10 s on 4 vCPUs (AMD EPYC).", "def2-TZVPD single points in PySCF, in four functionals in SMD water, and in ωB97M-V also in C-PCM and a vacuum, 3 runs (3 to 20 atoms): 18 to 708 s each on 4 vCPUs (AMD EPYC, Intel Xeon)."]}